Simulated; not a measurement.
{"series": "Adsorption of compounds of Hf on amorphous HfO₂ with 6.7 F per nm², beyond DFT", "what_changes": "the ligands", "about": "These values are gathered from the members' own records, and the series may have further members that aren't given here. A pair of members is compared in the methods that have both. The methods disagree on it if two put it in opposite orders, each by more than any stated margin, and it's otherwise too close to tell if one is within that margin. Signs are counted likewise. A percentage is null where the mean size is within the margin. Agreement between methods doesn't show that they're right.", "quantities": [{"quantity": "adsorption energy, in eV", "methods_and_checks": ["Plane-wave PAW DFT, with one adsorbate in a periodic slab's cell. A learned potential proposed the poses, r²SCAN+rVV10 relaxed the best, and the other functionals took its lowest structure, which they relaxed again on metals and left as it was elsewhere, so another form may be lower in them. Each value is for the lowest structure found in which the adsorbate stays whole, counted from the clean slab and the free adsorbate, and is negative for binding. A member that reacted in every start, or in effect in its lowest structure, is missing. Reactions weren't searched for and no barrier was calculated, so a member with no remark on a lower product may be only metastable too. Members can also differ in their cell, as each one's coverage shows, and unlike surfaces in their slab's thickness and in how fully they're ended. The methods beyond DFT are single points on r²SCAN+rVV10's structures. The RPA takes the whole slab and PBEsol's orbitals, and rSE adds renormalised single excitations. A CCSD(T)-corrected value is RPA+rSE's on the slab, or failing that r²SCAN+rVV10's, plus CCSD(T)'s difference from it on a capped cluster."], "members": [{"member": "HfCl4", "note": "0.8 per nm²; Hf bonded to the surface's F at 2.06 Å, with 1 Hf–F bond of the slab opened, reaching below the outermost atoms; counted from a metastable form of the clean slab; in r²SCAN+rVV10 its class is unchecked against measurements; in RPA+rSE its class is unchecked against measurements", "RPA+rSE": -2.38, "RPA": -2.08, "r²SCAN+rVV10": -2.31, "rev-vdW-DF2": -1.75, "RPBE-D3": -1.37, "HSE06-D3": -2.36, "ωB97M-V": -2.4}, {"member": "Hf(NMe2)4", "note": "0.8 per nm²; Hf bonded to the surface's F at 2.24 Å, reaching below the outermost atoms; counted from a metastable form of the clean slab; in r²SCAN+rVV10 its class is unchecked against measurements; in RPA+rSE its class is unchecked against measurements", "RPA+rSE": -3.0, "RPA": -2.59, "r²SCAN+rVV10": -2.92, "rev-vdW-DF2": -2.3, "RPBE-D3": -2.3, "HSE06-D3": -2.92, "ωB97M-V": -3.04}], "agreement": {"margin": 0.05, "all methods": {"on_each_member's_sign": {"agree": 2, "disagree": 0}, "on_each_pair's_order": {"agree": 1, "disagree": 0}}, "RPA against RPA+rSE": {"on_each_member's_sign": {"agree": 2, "disagree": 0}, "on_each_pair's_order": {"agree": 1, "disagree": 0}, "mean_difference": 0.355, "mean_absolute_difference_as_percent_of_the_mean_size": 13.2, "mean_absolute_difference_in_changes_between_members_as_percent_of_their_mean_size": 17.7}, "r²SCAN+rVV10 against RPA+rSE": {"on_each_member's_sign": {"agree": 2, "disagree": 0}, "on_each_pair's_order": {"agree": 1, "disagree": 0}, "mean_difference": 0.075, "mean_absolute_difference_as_percent_of_the_mean_size": 2.8, "mean_absolute_difference_in_changes_between_members_as_percent_of_their_mean_size": 1.6}, "rev-vdW-DF2 against RPA+rSE": {"on_each_member's_sign": {"agree": 2, "disagree": 0}, "on_each_pair's_order": {"agree": 1, "disagree": 0}, "mean_difference": 0.665, "mean_absolute_difference_as_percent_of_the_mean_size": 24.7, "mean_absolute_difference_in_changes_between_members_as_percent_of_their_mean_size": 11.3}, "RPBE-D3 against RPA+rSE": {"on_each_member's_sign": {"agree": 2, "disagree": 0}, "on_each_pair's_order": {"agree": 1, "disagree": 0}, "mean_difference": 0.855, "mean_absolute_difference_as_percent_of_the_mean_size": 31.8, "mean_absolute_difference_in_changes_between_members_as_percent_of_their_mean_size": 50.0}, "HSE06-D3 against RPA+rSE": {"on_each_member's_sign": {"agree": 2, "disagree": 0}, "on_each_pair's_order": {"agree": 1, "disagree": 0}, "mean_difference": 0.05, "mean_absolute_difference_as_percent_of_the_mean_size": 1.9, "mean_absolute_difference_in_changes_between_members_as_percent_of_their_mean_size": 9.7}, "ωB97M-V against RPA+rSE": {"on_each_member's_sign": {"agree": 2, "disagree": 0}, "on_each_pair's_order": {"agree": 1, "disagree": 0}, "mean_difference": -0.03, "mean_absolute_difference_as_percent_of_the_mean_size": 1.1, "mean_absolute_difference_in_changes_between_members_as_percent_of_their_mean_size": 3.2}}}]}